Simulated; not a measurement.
{"formula": "Ac5As2O10Cl", "space_group": "C2/m", "property": "band gap", "method": {"name": "HSE06, without phonons or spin–orbit coupling, but for the values that name the coupling", "program": "dft", "known_error": "In our tests on crystals other than halides to which it gave 4 to 6 eV, HSE06 missed 14 measured band gaps by 0.4 eV on average, nearly always too narrow, and 28 edges of absorption by as much, either way."}, "notes": ["HSE06's band edges were sought on its k-mesh, at points where the ground state's bands lie at or near their edges, and where its own levels pointed to a narrower gap. So a place that symmetry doesn't fix is usually taken from those bands, and is only rough.", "The change that spin–orbit coupling makes to the gap is from HSE06 made self-consistent with it.", "Coordinates of k are in the reciprocal axes of the conventional cell."], "values": {"band_gap_eV": 4.69, "gap_type": "indirect", "valence_top_at": "near k = (0, 0.33, 0)", "conduction_bottom_at": "Γ", "least_direct_gap_eV": 4.74, "least_direct_gap_at": "Γ", "band_gap_with_spin_orbit_eV": 4.68, "least_direct_gap_with_spin_orbit_eV": 4.74}, "structure": {"cell": {"a": 13.208, "b": 5.905, "c": 9.631, "beta": 118.27}, "sites": [["Ac", "2a", 0, 0, 0], ["Ac", "4i", 0.246, 0, 0.8604], ["Ac", "4i", 0.4954, 0, 0.7035], ["As", "4i", 0.2191, 0, 0.3834], ["O", "4i", 0.3501, 0, 0.3758], ["O", "8j", 0.1197, 0.2555, 0.9179], ["O", "8j", 0.1444, 0.2282, 0.2518], ["Cl", "2c", 0, 0, 0.5]], "relaxed_in": "r²SCAN", "starting_structure": "a guess, made by putting other elements into another crystal's structure, and relaxing or resizing it with learned potentials"}, "ground_state": {"method": "r²SCAN", "program": "dft", "energy_above_hull_meV_per_atom": 0, "band_gap_eV": 3.84, "band_gap_with_spin_orbit_eV": 3.83, "magnetic_order": "none"}, "run_times": {"this_property": ["HSE06 single point with band energies, 2 runs (18 atoms): 27 s (12 k-points, bands at 2 k-points) and 33 s (24 k-points, bands at 3 k-points) on 32 vCPUs (Intel Xeon).", "HSE06+SOC single point with band energies (18 atoms, 12 k-points, bands at 2 k-points): 19 min on 32 vCPUs (Intel Xeon).", "Together these used 11 vCPU-hours."]}}